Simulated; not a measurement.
{"material": "A monolayer of CuGaP₂S₆, of CuInP₂S₆'s type, with 180° walls", "series": ["180° walls in monolayers of CuInP₂S₆'s type, with X, Ga and S: the element X changes", "180° walls in monolayers of CuInP₂S₆'s type, with Cu, X and S: the element X changes", "180° walls in monolayers of CuInP₂S₆'s type, with Cu, Ga and X: the element X changes"], "method": "Plane-wave PAW DFT in VASP, with static nuclei and no spin or spin–orbit coupling, for a free-standing layer. The layer's type of structure is assumed, and it may never have been made in that form. Stripes of the two polarities, with two uncharged walls along the first lattice vector, are relaxed in r²SCAN+rVV10, PBEsol and LDA, each on its own uniform layer's lattice, at 600 eV and 5×2 k-points in the wider cell. The starts aren't shaken, so a wall may be at a minimum or at the top of its barrier to motion, and no reconstruction was searched for. The FFT grids are set by hand, so that compared runs share them, and VASP warns wherever one is under its accurate size.", "definitions": "The cell is hexagonal, with 10 atoms. The polar shift is the height of the mobile ion (Cu or Ag) over the middle of the chalcogens' two planes. A wall's energy is half the stripes' over the uniform layer's in the same cell, per length, and is negative if stripes are preferred. The stripes' stray fields and the layer's bending add to it, so it goes on changing with their width. It's a lone wall's only where the stripes reach nearly the whole uniform shift. Its width is twice the uniform shift over the steepest gradient between rows, and so can't be much under their spacing.", "known_errors": ["These walls weren't checked against measurements. Their energy follows the depth of the polar well, which differs widely between the methods."], "walls that start between two rows of mobile ions, in a period of 2 cells": {"energy_of_a_wall_meV_per_A": {"r²SCAN+rVV10": -8.0, "PBEsol": -7.85, "LDA": -6.99}, "share_of_the_uniform_shift_that_the_stripes_reach": {"r²SCAN+rVV10": 1.01, "PBEsol": 1.02, "LDA": 1.01}, "r²SCAN+rVV10": {"distance_between_walls_A": 5.2, "polar_shift_of_each_row_A": [-1.342, 1.342], "polar_shift_with_no_walls_A": 1.323}}, "walls that start between two rows of mobile ions, in a period of 4 cells": {"energy_of_a_wall_meV_per_A": {"r²SCAN+rVV10": -9.82, "PBEsol": -9.88, "LDA": -9.97}, "width_A": {"r²SCAN+rVV10": 5.1, "PBEsol": 5.1, "LDA": 5.1}, "share_of_the_uniform_shift_that_the_stripes_reach": {"r²SCAN+rVV10": 1.01, "PBEsol": 1.01, "LDA": 1.01}, "r²SCAN+rVV10": {"distance_between_walls_A": 10.3, "polar_shift_of_each_row_A": [-1.325, 1.341, 1.325, -1.341], "polar_shift_with_no_walls_A": 1.323}}, "methods_agree_on_its_energy's_sign": "yes", "r²SCAN+rVV10_structure_of_the_wider_stripes_with_walls_between_two_rows_of_mobile_ions": {"cell_A": [[5.1734, -2.9869, 0.0], [20.6935, 11.9474, 0.0], [0.0, 0.0, 18.0]], "fractional_positions": {"Cu": "0.3320 0.0833 0.4208; 0.3370 0.3338 0.5847; 0.3349 0.5833 0.5792; 0.3279 0.8338 0.4153", "Ga": "0.6560 0.1664 0.5048; 0.6742 0.4163 0.5000; 0.6783 0.6664 0.4952; 0.6607 0.9163 0.5000", "P": "0.9953 0.9991 0.5509; 0.9947 0.0008 0.4288; 0.0114 0.2481 0.5683; 0.0039 0.2518 0.4462; 0.0022 0.5008 0.5712; 0.0084 0.4991 0.4491; 0.9890 0.7518 0.5538; 0.9963 0.7481 0.4317", "S": "0.9867 0.0816 0.5811; 0.6847 0.0886 0.4004; 0.6690 0.9977 0.5776; 0.9569 0.9235 0.3972; 0.3275 0.9180 0.5781; 0.3428 0.9912 0.3984; 0.9661 0.3362 0.5997; 0.6795 0.3344 0.4194; 0.6951 0.2404 0.5993; 0.9635 0.1745 0.4133; 0.3445 0.1688 0.5956; 0.3413 0.2458 0.4183; 0.9610 0.5886 0.5996; 0.6868 0.5816 0.4189; 0.6923 0.4912 0.6016; 0.0006 0.4180 0.4219; 0.3491 0.4235 0.6028; 0.3403 0.4977 0.4224; 0.9830 0.8344 0.5806; 0.6892 0.8362 0.4003; 0.6756 0.7458 0.5817; 0.9804 0.6688 0.4044; 0.3385 0.6745 0.5867; 0.3432 0.7404 0.4007"}}, "run_times": ["r²SCAN+rVV10 relaxation in VASP, 2 runs (10 atoms): 895 to 1,101 s each on 16 vCPUs (AMD EPYC).", "r²SCAN+rVV10 relaxation in VASP, 8 runs (10 to 40 atoms): 491 to 8,216 s each on 32 vCPUs (AMD EPYC).", "PBEsol relaxation in VASP (10 atoms): 518 s on 8 vCPUs (AMD EPYC).", "PBEsol relaxation in VASP, 4 runs (10 to 20 atoms): 281 to 1,830 s each on 16 vCPUs (AMD EPYC).", "PBEsol relaxation in VASP, 4 runs (40 atoms): 665 to 2,288 s each on 32 vCPUs (AMD EPYC).", "LDA relaxation in VASP (10 atoms): 552 s on 8 vCPUs (AMD EPYC).", "LDA relaxation in VASP, 4 runs (10 to 20 atoms): 199 to 1,897 s each on 16 vCPUs (AMD EPYC).", "LDA relaxation in VASP, 4 runs (40 atoms): 669 to 2,718 s each on 32 vCPUs (AMD EPYC)."]}